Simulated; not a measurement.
{"property": "binding of a point defect to a dislocation", "host": "Au", "host_structure": "fcc", "dislocation": "1/2⟨110⟩ 60° dislocation", "burgers_vector": "1/2⟨110⟩, 2.89 Å long", "line": "⟨110⟩", "glide_plane": "{111}", "defect": "Ag in place of Au", "series": ["Substitutes for Au, and its vacancy, at the 1/2⟨110⟩ 60° dislocation in Au, by defect", "Ag in place of Au at the dislocations of Au, by dislocation", "Substitutional Ag at the 1/2⟨110⟩ 60° dislocation in fcc elements, by host"], "definition": "The defect's energy in the perfect crystal less that at its best place found at the core, each over the same cell without it, so that a positive value means attraction. The defect is defined by the atoms added and removed, and may take any shape.", "cell": "A periodic cell of 630 atoms, 8.7 Å long along the line, has two straight dislocations of opposite sign. Each lies 22 Å from the nearest other, and the cell was strained to cancel its mean normal stresses across the line, which leaves shear stresses of up to 0.6 GPa. Like dislocations repeat every 44 Å on a glide plane, which makes a split or spread core narrower than a lone one. One dislocation takes the defect.", "method": "Plane-wave PAW DFT in our DFT code, at 0 K, with no vibrations or spin–orbit coupling. Every run has a cutoff of 330 eV (the middle of its fade, and below the program's default for many elements), with our DFT code's larger frozen core for Au, and Gaussian smearing of 0.25 eV. PBEsol relaxed the structures, at its own lattice. The values in r²SCAN and RPBE are single points on those, scaled to each one's own volume. Each supercell's energy follows our DFT code's search for lower electronic states, magnetic ones included. The reference is a perfect supercell of 243 atoms with the same length along the line. Forces are under 0.02 eV/Å, with the atoms over 12 Å across the line from the defect held, on a 1×1×2 k-mesh that is shifted by a quarter step. Half-shifted meshes of 2×2×7 and 3×3×7 in the two cells, run from the same moments with no new search, change PBEsol's binding by +0.00 eV, which is added to each method's value. They also decide between places within 0.08 eV.", "search": "At the core the learned potential PET-MAD made 41 relaxations, from unlike sites and from random leaps. DFT relaxed 6 structures: the lowest of those and some sites picked for their strain or bonding. The perfect crystal was searched likewise, with 1 in DFT.", "known_errors": "This kind of calculation narrowly missed its check against measurements. r²SCAN gave 9 of 13 bindings within a factor of 1.5 (median error 18%), while H in Al, N in Fe, O in Ta and Ag in Al were 36 to 70% too weak. Differences between like cases had 13 of 16 signs right, but a median error of 53%, where 50% was allowed. That covers only the hosts Al, Fe, Ni, Cu, Ag, Ta and W. In a test with embedded-atom potentials, this cell bound a vacancy 15% more strongly in Al and 26% more strongly in Cu than a cell over twice as wide. In 5 DFT repeats, a line at least half as long again changed the binding by 0.015 eV (3%) on average. In 11 random cases, a search twice as wide and from another seed changed none by over 0.03 eV (3%). On nine bindings in Al, Cu, Mo and W, eight of them in smaller cells, r²SCAN in VASP differed by 0.012 eV (2%) on average, and by at most 0.035 eV (9%). On 27 in Al, Nb and Ta it differed by 0.029 eV (4%) on average, and most for Fe, whose moments differed too: by 0.12 eV (14%) in Ta, and by 0.23 eV in Nb, where our DFT code found no binding. In 58 tests of r²SCAN, PBEsol and RPBE on small cells, these settings gave forces within 0.5% of those at 600 eV with the default cores.", "doubts": ["Some of these results are doubtful; see the notes after them."], "binding_energy_eV": {"PBEsol": 0.01, "r²SCAN": 0.01, "RPBE": 0.02}, "agreement": "At least one is within 0.03 eV of zero, so the sign is unsure. They span 0.01 eV, or 75% of their mean size.", "by_place": {"about": "PBEsol's binding at each unlike place that it relaxed, on the relaxations' mesh, plus the finer meshes' change of the best place's binding. So the other rows can be 0.1 eV off.", "columns": ["x from the core's middle (Å)", "y", "the clean site's volume (% over the crystal's)", "nearest atoms", "binding (eV)"], "rows": [[2.0, 2.2, 3.0, "12 Au at 2.82–3.02 Å", 0.01], [-3.2, 2.1, 4.7, "13 Au at 2.81–3.50 Å", 0.0], [4.6, 2.2, 4.1, "12 Au at 2.82–3.17 Å", 0.0], [-15.5, 0.1, -0.1, "12 Au at 2.84–2.93 Å", -0.01, "between the dislocations"], [-5.8, -0.3, -1.2, "11 Au at 2.76–2.94 Å", -0.05], [-3.5, -0.3, -1.3, "11 Au at 2.76–2.95 Å", -0.05]]}, "structures_in_PBEsol": {"about": "Of the main states. Atoms are given in Å from the guest, with z along the line, and at the core y normal to {111}. The crystal's nearest neighbours are 2.89 Å apart. A Löwdin charge depends on its basis, and suits only a comparison of the two places.", "clean_core": {"atoms_unlike_the_crystal's_by_common_neighbour_analysis_in_2.89_ang_of_line": {"hcp": 7, "other": 5}}, "at_the_core": {"ang_from_the_core's_middle": 3.0, "side": "away from the extra half-plane (stretched)", "clean_site's_Voronoi_volume_percent_over_the_crystal's": 3.0, "nearest_atoms": "12 Au at 2.82–3.02 Å", "ang_off_its_site": 0.01, "host_atoms_that_moved_over_0.3_bonds": 0, "Lowdin_charge_e": 0.3, "moment_added_to_the_cell_muB": 0.0, "atoms": ["Ag 0.00 0.00 0.00", "Au -0.95 2.28 -1.36", "Au -0.72 -2.38 1.36", "Au 1.65 2.32 0.18", "Au -0.01 0.01 2.88", "Au -0.01 0.01 -2.88", "Au 1.69 -2.35 -0.16", "Au -0.95 2.29 1.52", "Au -0.71 -2.38 -1.53", "Au 2.61 0.05 -1.34", "Au -2.62 -0.03 1.43", "Au -2.63 -0.03 -1.45", "Au 2.60 0.05 1.53", "Au 1.65 2.32 -2.70", "Au -3.10 -2.44 -0.04", "Au 1.69 -2.35 2.73", "Au 1.65 2.32 3.07", "Au 1.69 -2.35 -3.04", "Au -3.55 2.25 0.06"]}, "in_the_perfect_crystal": {"nearest_atoms": "12 Au at 2.88 Å", "ang_off_its_site": 0.0, "host_atoms_that_moved_over_0.3_bonds": 0, "Lowdin_charge_e": 0.3, "moment_added_to_the_cell_muB": 0.0, "atoms": ["Ag 0.00 0.00 0.00", "Au 0.00 0.00 2.88", "Au 0.00 0.00 -2.88", "Au -1.66 -2.35 0.00", "Au 1.66 2.35 0.00", "Au 0.83 -2.35 -1.44", "Au -0.83 2.35 1.44", "Au 0.83 -2.35 1.44", "Au -0.83 2.35 -1.44", "Au -2.50 0.00 -1.44", "Au 2.50 0.00 1.44", "Au 2.50 0.00 -1.44", "Au -2.50 0.00 1.44", "Au 3.33 -2.35 0.00", "Au -1.66 -2.35 -2.88", "Au 1.66 2.35 -2.88", "Au 1.66 2.35 2.89", "Au -3.33 2.35 0.00", "Au -1.66 -2.35 2.89"]}}, "notes_on_the_results": {"doubts": ["The defect is hardly bound or is repelled, so the value is only that of the best place tried, 3 Å from the core's middle, and would tend to zero farther out."]}, "run_times": ["PBEsol relaxation of the host alone in the dipole's cell, with a search for lower electronic states, in our DFT code (630 atoms): 240 s on one H200.", "a search of a defect's sites and shapes, with the learned potential PET-MAD, 2 runs (243 to 630 atoms): 103 to 169 s each on 16 vCPUs (AMD EPYC, Intel Xeon).", "PBEsol relaxation of the defect in the dipole's cell, with a search for lower electronic states, in our DFT code, 6 runs (630 atoms): 153 to 160 s each on one H100.", "PBEsol single point of the host alone in the dipole's cell, on a finer mesh, in our DFT code (630 atoms): 78 s on one H200.", "PBEsol single point of the defect in the dipole's cell, on a finer mesh, in our DFT code, 3 runs (630 atoms): 154 to 156 s each on one H100.", "r²SCAN single point of the defect in the dipole's cell, with a search for lower electronic states, in our DFT code (630 atoms): 225 s on one H100.", "r²SCAN single point of the host alone in the dipole's cell, with a search for lower electronic states, in our DFT code (630 atoms): 214 s on one H100.", "RPBE single point of the defect in the dipole's cell, with a search for lower electronic states, in our DFT code (630 atoms): 136 s on one H100.", "RPBE single point of the host alone in the dipole's cell, with a search for lower electronic states, in our DFT code (630 atoms): 135 s on one H100.", "PBEsol relaxation of the host alone in the perfect supercell, with a search for lower electronic states, in our DFT code (243 atoms): 644 s on 16 vCPUs (AMD EPYC).", "PBEsol relaxation of the defect in the perfect supercell, with a search for lower electronic states, in our DFT code (243 atoms): 25 s on one H100.", "PBEsol single point of the host alone in the perfect supercell, on a finer mesh, in our DFT code (243 atoms): 26 s on one H100.", "PBEsol single point of the defect in the perfect supercell, on a finer mesh, in our DFT code (243 atoms): 26 s on one H100.", "r²SCAN single point of the defect in the perfect supercell, with a search for lower electronic states, in our DFT code (243 atoms): 33 s on one H100.", "r²SCAN single point of the host alone in the perfect supercell, with a search for lower electronic states, in our DFT code (243 atoms): 846 s on 16 vCPUs (AMD EPYC).", "RPBE single point of the defect in the perfect supercell, with a search for lower electronic states, in our DFT code (243 atoms): 22 s on one H100.", "RPBE single point of the host alone in the perfect supercell, with a search for lower electronic states, in our DFT code (243 atoms): 603 s on 16 vCPUs (AMD EPYC)."]}